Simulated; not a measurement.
{"formula": "RaCu2O2", "space_group": "I4_1/amd", "property": "effective masses", "method": {"name": "r²SCAN without spin–orbit coupling or phonons, as the bare bands' conductivity masses, averaged over each edge's carriers at 300 K", "program": "The DFT code and BoltzTraP2 26.3.1", "known_error": "In our tests against HSE06 with spin–orbit coupling, r²SCAN's mean masses were 8% off for the electrons of 12 semiconductors and 13% off for the holes of nine, which were mostly too light."}, "notes": ["A carrier's mass is the harmonic mean over directions.", "The distance to the next band is the least at one k-point, among the states within 0.1 eV of the edge.", "Spin–orbit coupling on its heavy atoms can change the masses markedly.", "The remaining notes are on the crystal's structure and ground state.", "Nearly all the compounds of Ra from which the hull is built are copies of like elements' compounds, so a missing competing phase is likelier than usual.", "r²SCAN puts Cu's and Ag's filled d levels too high, so such a compound's gap is typically 0.8 to 1.5 eV too narrow, and can close."], "values": {"electron_mass_mₑ": 0.38, "electron_masses_by_direction_mₑ": {"in the ab plane": 0.3, "along c": 0.84}, "electron_density_of_states_mass_mₑ": 0.41, "effective_density_of_conduction_states_at_300_K_per_cm3": 6.7e+18, "conduction_bottom_at": "Γ", "distance_to_the_next_conduction_band_eV": 0.29, "hole_mass_mₑ": 1.2, "hole_masses_by_direction_mₑ": {"in the ab plane": 3.3, "along c": 0.56}, "hole_density_of_states_mass_mₑ": 1.7, "effective_density_of_valence_states_at_300_K_per_cm3": 5.4e+19, "valence_top_at": "Γ", "distance_to_the_next_valence_band_eV": 0.11}, "structure": {"origin_choice": 2, "cell": {"a": 5.858, "c": 10.182}, "sites": [["Ra", "4a", 0, 0.75, 0.125], ["Cu", "8d", 0, 0, 0.5], ["O", "8e", 0, 0.25, 0.1431]], "relaxed_in": "r²SCAN", "starting_structure": "a guess, made by putting other elements into another crystal's structure, with its cell estimated from like compounds, by learned potentials and a fit to DFT's volumes"}, "ground_state": {"method": "r²SCAN", "program": "dft", "energy_above_hull_meV_per_atom": 0, "magnetic_order": "none"}, "run_times": {"this_property": ["r²SCAN single point with band energies, 4 runs (10 atoms, 75 k-points): from 9 s (bands at 38 k-points) to 17 s (bands at 84 k-points) on 4 vCPUs (AMD EPYC), summing to 49 s.", "r²SCAN single point with band energies, 2 runs (10 atoms, 75 k-points, bands at 320 k-points): 20 s each on 16 vCPUs (Intel Xeon).", "BoltzTraP2, band interpolation and Boltzmann transport (10 atoms, 7 bands, 237 irreducible k-points): 18 s on 4 vCPUs (AMD EPYC).", "Together these used 15 vCPU-minutes."]}}